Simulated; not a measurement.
{"series": "Adsorption of MoCl5 on the hydroxylated (100) faces of Si and Ge", "what_changes": "the share of Ge", "about": "These values are gathered from the members' own records, and the series may have further members that aren't given here. A pair of members is compared in the methods that have both. The methods disagree on it if two put it in opposite orders, each by more than any stated margin, and it's otherwise too close to tell if one is within that margin. Signs are counted likewise. A percentage is null where the mean size is within the margin. Agreement between methods doesn't show that they're right.", "quantities": [{"quantity": "adsorption energy, in eV", "methods_and_checks": ["Plane-wave PAW DFT, with one adsorbate in a periodic slab's cell. A learned potential proposed the poses, r²SCAN+rVV10 relaxed the best, and the other functionals took its lowest structure, which they relaxed again on metals and left as it was elsewhere, so another form may be lower in them. Each value is for the lowest structure found in which the adsorbate stays whole, counted from the clean slab and the free adsorbate, and is negative for binding. A member that reacted in every start, or in effect in its lowest structure, is missing. Reactions weren't searched for and no barrier was calculated, so a member with no remark on a lower product may be only metastable too. Members can also differ in their cell, as each one's coverage shows, and unlike surfaces in their slab's thickness and in how fully they're ended."], "members": [{"member": "Si(100)-(2×1), with one OH and one H on each dimer, and every OH on the same side of the row", "note": "0.8 per nm²; Mo bonded to the surface's O at 1.83 Å, hydrogen-bonded, with 1 O–H bond of the slab opened; counted from a metastable form of the clean slab; its class is unchecked against measurements", "r²SCAN+rVV10": -1.67, "rev-vdW-DF2": -1.55, "RPBE-D3": -1.39, "HSE06-D3": -1.81, "ωB97M-V": -1.62}, {"member": "Si₀.₅Ge₀.₅(100), with OH on each dimer's Si and H on its Ge, on alternate sides of the row", "note": "0.8 per nm²; Mo bonded to the surface's H at 1.96 Å, hydrogen-bonded; on a denser k-mesh than usual; this state may have a partly filled band, so its energy may depend more than usual on the coverage; its class is unchecked against measurements; its own record has a doubt", "r²SCAN+rVV10": -1.56, "rev-vdW-DF2": -1.39, "RPBE-D3": -1.48}, {"member": "Ge(100)-(2×1), with one OH and one H on each dimer, and every OH on the same side of the row", "note": "0.8 per nm²; Mo bonded to the surface's O at 1.81 Å, hydrogen-bonded, with 1 O–H bond of the slab opened; its class is unchecked against measurements", "r²SCAN+rVV10": -2.1, "rev-vdW-DF2": -1.95, "RPBE-D3": -1.81, "HSE06-D3": -2.28, "ωB97M-V": -2.31}], "agreement": {"margin": 0.05, "all methods": {"on_each_member's_sign": {"agree": 3, "disagree": 0}, "on_each_pair's_order": {"agree": 2, "disagree": 1}}, "rev-vdW-DF2 against r²SCAN+rVV10": {"on_each_member's_sign": {"agree": 3, "disagree": 0}, "on_each_pair's_order": {"agree": 3, "disagree": 0}, "mean_difference": 0.147, "mean_absolute_difference_as_percent_of_the_mean_size": 8.3, "mean_absolute_difference_in_changes_between_members_as_percent_of_their_mean_size": 9.3}, "RPBE-D3 against r²SCAN+rVV10": {"on_each_member's_sign": {"agree": 3, "disagree": 0}, "on_each_pair's_order": {"agree": 2, "disagree": 1}, "mean_difference": 0.217, "mean_absolute_difference_as_percent_of_the_mean_size": 12.2, "mean_absolute_difference_in_changes_between_members_as_percent_of_their_mean_size": 38.9}, "HSE06-D3 against r²SCAN+rVV10": {"on_each_member's_sign": {"agree": 2, "disagree": 0}, "on_each_pair's_order": {"agree": 1, "disagree": 0}, "mean_difference": -0.16, "mean_absolute_difference_as_percent_of_the_mean_size": 8.5, "mean_absolute_difference_in_changes_between_members_as_percent_of_their_mean_size": 9.3}, "ωB97M-V against r²SCAN+rVV10": {"on_each_member's_sign": {"agree": 2, "disagree": 0}, "on_each_pair's_order": {"agree": 1, "disagree": 0}, "mean_difference": -0.08, "mean_absolute_difference_as_percent_of_the_mean_size": 6.9, "mean_absolute_difference_in_changes_between_members_as_percent_of_their_mean_size": 60.5}}}]}